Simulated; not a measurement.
{"formula": "VSeI", "space_group": "I-4m2", "property": "magnetic ordering temperature, exchange couplings and magnons", "method": {"name": "r²SCAN linear response, with a classical Monte Carlo", "program": "The DFT code and UppASD 6.0.2"}, "notes": ["These values belong to the calculated collinear order, which may well not be the real one, and another order would have others.", "The spins are turned slightly, with all the electrons free to relax, and the energy is mapped on E = −Σ J e·e over pairs of unit vectors, so a positive J favours parallel spins.", "The model leaves out anisotropy, which can hold a collinear order against a small gain.", "The Curie–Weiss temperature is much rougher than an ordering temperature, and can have the wrong sign where couplings compete.", "A coupling's neighbours are the number of such pairs that an atom of its first site has, on average.", "With the same couplings, quantum spins S would have mean-field and Curie–Weiss temperatures (S + 1)/S times as large as these classical ones.", "The values leave out spin–orbit coupling.", "The remaining notes are on the crystal's structure and ground state.", "Without a U, the gap in r²SCAN+rVV10 of a compound with moments on an open d shell can be several times too narrow.", "r²SCAN+rVV10 can choose the wrong magnetic order, or give one to a crystal that really has none."], "caution": "Some of these results are doubtful; see the notes after them.", "structure": {"cell": {"a": 7.707, "c": 10.508}, "sites": [["V", "8i", 0.2238, 0, 0.0978], ["Se", "8i", 0.2334, 0, 0.8688], ["I", "8i", 0.2563, 0, 0.3765]], "relaxed_in": "r²SCAN+rVV10", "starting_structure": "a guess, made by putting other elements into another crystal's structure, and relaxing or resizing it with learned potentials"}, "values": {"neel_temperature_K": null, "mean_field_temperature_K": null, "curie_weiss_temperature_K": 761, "model_keeps_the_order": false, "magnon_bandwidth_meV": null, "mean_spins_with_what_they_induce_μB": {"V": 1.99}, "chief_couplings": [{"pair": "V–V", "distance_Å": 3.19, "neighbours": 2, "spins": "parallel", "J_meV": 97.1}, {"pair": "V–V", "distance_Å": 3.45, "neighbours": 1, "spins": "parallel", "J_meV": -19.5}, {"pair": "V–V", "distance_Å": 4.26, "neighbours": 1, "spins": "parallel", "J_meV": 10.6}, {"pair": "V–V", "distance_Å": 4.39, "neighbours": 2, "spins": "opposed", "J_meV": 3.4}]}, "ground_state": {"method": "r²SCAN+rVV10", "program": "dft", "energy_above_hull_meV_per_atom": 16, "magnetic_order": "antiferromagnetic", "kind_of_order_is_decided_in_this_method": false}, "notes_on_the_results": {"notes": ["In this calculation it is an insulator.", "All of one atom's couplings add up to: V +170 meV. In such a sum each counts as positive where it favours this order. The model fades them out between 7 and 14 Å, and each sum is of the faded ones, though the chief couplings are given whole. In the model, parallel spins lie 13 meV per spin below this order, with the structure held.", "Cooled in UppASD, the model ends in another collinear order, 13 meV per spin below this order. That gain is 13.4% of the cooled state's energy. In that state the V–V pairs at 4.39 Å that are opposed in this order have a mean cosine of +1.00, and the V–V pairs at 7.57 Å that are opposed in this order have a mean cosine of +1.00.", "In a classical Monte Carlo (UppASD) the cooled state orders at 220 K, against 761 K in mean field. Since that state isn't the collinear order that was calculated, neither of its temperatures is given as a value.", "The response is on a k-mesh of 54 points, with a smearing of 0.05 eV.", "The remaining notes are on the crystal's structure and ground state.", "The crystal's relaxation began in space group F-43m with 12 atoms in the primitive cell, and didn't keep that symmetry.", "The magnetic order is undecided, since the states that were compared may fill their orbitals differently.", "Against the structure on which the magnetic orders were first compared, the lowest one's relaxation strains the crystal by up to 2.1% and shifts atoms by up to 0.13 Å."]}, "run_times": {"this_property": ["r²SCAN single point (24 atoms, 36 k-points, spin-polarised, light settings): 20 s on 4 vCPUs (AMD EPYC).", "r²SCAN single point with exchange couplings (24 atoms, 54 k-points, spin-polarised): 8.1 min on 16 vCPUs (Intel Xeon).", "UppASD, classical Heisenberg Monte Carlo temperature scan with the model's ground state (8 spins and 608 couplings per cell, supercells of some thousands of spins): 2.6 min on 2 vCPUs (AMD EPYC).", "Together these used 2.3 vCPU-hours."]}}